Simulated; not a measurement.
{"series": "Local modes of S on a site of O paired with another defect, in wurtzite ZnO", "what_changes": "the partner, with the pair's charge", "about": "These values are gathered from the members' own records, and the series may have further members that aren't given here. A pair of members is compared in the methods that have both. The methods disagree on it if two put it in opposite orders, each by more than any stated margin, and it's otherwise too close to tell if one is within that margin. Signs are counted likewise. A percentage is null where the mean size is within the margin. Agreement between methods doesn't show that they're right.", "quantities": [{"quantity": "the harmonic wavenumber of the highest local vibrational mode of the defect's light atoms and their neighbours, in cm⁻¹", "methods_and_checks": ["Plane-wave PAW DFT in VASP, by finite displacements, in cells of 64 to 224 sites. Each method relaxes the defect itself, on one fixed lattice. A mode counts as local only outside the host's phonon bands, so a defect with none may still vibrate faster than one whose mode lies in a gap between them. Another method's value is for the mode that is highest in r²SCAN, though it may not be that method's own highest. It's r²SCAN's value times their ratio, which may be from a smaller cell or fewer k-points. A small v is a vacancy. For modes of heavier atoms, r²SCAN passed a check against 45 measured lines in semiconductors, with none in an oxide. It found no mode for one. Its harmonic values of the rest were 2.0% off on average and 9% at worst, and its changes between defects in one host were 8% off, with the right sign in 269 of the 270 that were over 3%. HSE06 was about 2% off, and PBEsol and RPBE 3 to 4% too low."], "members": [{"member": "S_O–v_O(0)", "note": "In r²SCAN it lies in the gap between the host's phonon bands, from 269 to 379 cm⁻¹. The light atom with the largest share is S (68%), which is nearest to Zn at 2.24 Å and Zn at 2.25 Å.", "r²SCAN": 353.0, "HSE06": 361.0, "PBEsol": 348.0, "RPBE": 358.0}, {"member": "S_O–v_Zn(-2)", "note": "In r²SCAN it lies in the gap between the host's phonon bands, from 269 to 379 cm⁻¹. The light atom with the largest share is S (67%), which is nearest to Zn at 2.23 Å and Zn at 2.24 Å. The defect has another mode, which lies higher and above the bands, but has no value here.", "r²SCAN": 353.0, "HSE06": 353.0, "PBEsol": 339.0, "RPBE": 350.0}, {"member": "S_O–v_Zn(0)", "note": "In r²SCAN it lies 2% above the host's phonon bands, but so near them that the longest longitudinal optical waves, which the cell lacks, may reach it. The light atom with the largest share is S (20%), which is nearest to O at 1.75 Å and Zn at 2.35 Å. The defect has another mode, which lies higher and above the bands, but has no value here.", "r²SCAN": 597.0, "PBEsol": 581.0, "RPBE": 568.0}, {"member": "Na_Zn–S_O(+1)", "note": "In r²SCAN it lies 10% above the host's phonon bands. The light atom with the largest share is S (28%), which is nearest to O at 1.72 Å and Zn at 2.29 Å.", "r²SCAN": 644.0, "HSE06": 713.0, "PBEsol": 632.0}, {"member": "Na_Zn–S_O(+3)", "note": "In r²SCAN it lies 32% above the host's phonon bands. The light atom with the largest share is S (31%), which is nearest to O at 1.63 Å and O at 1.63 Å.", "r²SCAN": 773.0, "HSE06": 828.0, "PBEsol": 755.0, "RPBE": 752.0}, {"member": "Cu_Zn–S_O(+2)", "note": "In r²SCAN it lies 22% above the host's phonon bands. The light atom with the largest share is S (30%), which is nearest to O at 1.66 Å and Cu at 2.16 Å.", "r²SCAN": 715.0, "HSE06": 770.0, "PBEsol": 721.0, "RPBE": 662.0}, {"member": "Ag_Zn–S_O(0)", "note": "In r²SCAN it lies in the gap between the host's phonon bands, from 269 to 379 cm⁻¹. The light atom with the largest share is S (77%), which is nearest to Zn at 2.26 Å and Zn at 2.26 Å.", "r²SCAN": 350.0, "HSE06": 361.0, "PBEsol": 347.0, "RPBE": 332.0}, {"member": "S_O–Sn_Zn(+2)", "note": "In r²SCAN it lies in the gap between the host's phonon bands, from 269 to 379 cm⁻¹. The light atom with the largest share is S (60%), which is nearest to Zn at 2.29 Å and Zn at 2.29 Å. The defect's other atoms may have a mode that lies higher, and above the bands.", "r²SCAN": 341.0, "HSE06": 346.0, "PBEsol": 331.0, "RPBE": 350.0}], "agreement": {"margin": 10.0, "all methods": {"on_each_member's_sign": {"agree": 8, "disagree": 0}, "on_each_pair's_order": {"agree": 22, "disagree": 1, "too_close_to_tell": 5}}, "PBEsol against r²SCAN": {"on_each_member's_sign": {"agree": 8, "disagree": 0}, "on_each_pair's_order": {"agree": 23, "disagree": 0, "too_close_to_tell": 5}, "mean_difference": -9.0, "mean_absolute_difference_as_percent_of_the_mean_size": 2.0, "mean_absolute_difference_in_changes_between_members_as_percent_of_their_mean_size": 4.4}, "HSE06 against r²SCAN": {"on_each_member's_sign": {"agree": 7, "disagree": 0}, "on_each_pair's_order": {"agree": 16, "disagree": 0, "too_close_to_tell": 5}, "mean_difference": 29.0, "mean_absolute_difference_as_percent_of_the_mean_size": 5.8, "mean_absolute_difference_in_changes_between_members_as_percent_of_their_mean_size": 15.3}, "RPBE against r²SCAN": {"on_each_member's_sign": {"agree": 7, "disagree": 0}, "on_each_pair's_order": {"agree": 15, "disagree": 0, "too_close_to_tell": 6}, "mean_difference": -15.7, "mean_absolute_difference_as_percent_of_the_mean_size": 4.0, "mean_absolute_difference_in_changes_between_members_as_percent_of_their_mean_size": 12.0}}}]}